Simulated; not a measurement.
{"formula": "Ba2TaAs3", "space_group": "Cmce", "property": "band gap", "method": {"name": "HSE06, without phonons or spin–orbit coupling, but for the values that name the coupling", "program": "dft", "known_error": "In our tests on 27 semiconductors to which it gave under 1 eV, HSE06 missed the measured gap by 0.2 eV on average."}, "notes": ["HSE06's band edges were sought on its k-mesh, at points where the ground state's bands lie at or near their edges, and where its own levels pointed to a narrower gap. So a place that symmetry doesn't fix is usually taken from those bands, and is only rough.", "The change that spin–orbit coupling makes to the gap is from HSE06 made self-consistent with it.", "Coordinates of k are in the reciprocal axes of the conventional cell."], "values": {"band_gap_eV": 0.57, "gap_type": "indirect", "valence_top_at": "zone-boundary point k = (0, 1, 0)", "conduction_bottom_at": "Γ", "least_direct_gap_eV": 0.68, "least_direct_gap_at": "near k = (0, 0.22, 0)", "band_gap_with_spin_orbit_eV": 0.57, "least_direct_gap_with_spin_orbit_eV": 0.68}, "structure": {"cell": {"a": 7.089, "b": 13.721, "c": 15.904}, "sites": [["Ba", "8f", 0, 0.0478, 0.1572], ["Ba", "8f", 0, 0.1428, 0.5718], ["Ta", "8f", 0, 0.243, 0.8401], ["As", "8e", 0.25, 0.3225, 0.25], ["As", "8f", 0, 0.0829, 0.3659], ["As", "8f", 0, 0.1484, 0.9676]], "relaxed_in": "r²SCAN+rVV10", "starting_structure": "a guess, made by putting other elements into another crystal's structure, and relaxing or resizing it with learned potentials"}, "ground_state": {"method": "r²SCAN+rVV10", "program": "dft", "energy_above_hull_meV_per_atom": 19, "band_gap_eV": 0.42, "band_gap_with_spin_orbit_eV": 0.41, "magnetic_order": "none"}, "notes_on_the_results": {"notes": ["The remaining notes are on the crystal's structure and ground state.", "The crystal lies 19 meV per atom above another structure of this formula, one built by analogy with a form of Ba₂TiAs₃, in space group Cmcm."]}, "run_times": {"this_property": ["HSE06 single point with band energies, 2 runs (24 atoms, 12 k-points): 41 s (bands at 1 k-point) and 71 s (bands at 4 k-points) on 32 vCPUs (Intel Xeon).", "HSE06+SOC single point with band energies (24 atoms, 12 k-points, bands at 1 k-point): 8.2 min on 32 vCPUs (Intel Xeon).", "Together these used 5.4 vCPU-hours."]}}